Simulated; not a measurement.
{"material": "Fm-3m NiSi₂(111) on R-3m KNdTe₂(10-14)", "family": "metals on semiconductors and insulators", "design": {"substrate": "KNdTe2", "film": "NiSi2", "fit": 1}, "method": "One abrupt interface between two stoichiometric slabs in vacuum, at 0 K, with the film strained to the substrate. Indices are on the axes of each space group's standard setting. Each crystal was relaxed beforehand in r²SCAN+rVV10 in VASP. The learned potential PET-MAD ranked its faces and endings, and with D3 chose the arrangement, and but for magnetic metals and some other magnets set the film's thinning and inner displacements and each slab's far face, which DFT holds as they are. r²SCAN+rVV10 in our DFT code (PAW, 480 eV, dipole correction) relaxed up to 6 Å on each side of the interface, and the same atoms of each slab alone, for up to three pairs of endings. The values are those of the pair with the highest work of separation less the cost of its two cuts, which is the potential's less what the bare slabs gain in DFT. Band edges are those of the unstrained bulk crystals in HSE06, plus any spin–orbit shift from r²SCAN in VASP, lined up by the atoms' potentials in each slab's middle, and followed to the interface along any field there.", "check_against_measurements": {"summary": "The barriers were compared with published measurements on 249 pairs, whatever face was measured and with a pair's two barriers related by its measured gap, and were 0.45 eV off for electrons and 0.53 for holes (root mean square), with the largest misses on wide gaps. Their differences between two substrates under one metal beat predicting none, though for electrons only narrowly without the gaps of over 5 eV, but those between two metals on one substrate didn't: they were 0.44 eV off against 0.38, though 70% of those measured at 0.2 eV or more had the right sign. The works were compared with those of 62 pairs, mostly from liquid drops on ceramics or glass and then raised by 28% (the median by which the solid metals' calculated surface energies exceed their liquids' measured surface tensions), and were 0.76 J/m² too high on average, most of all on nitrides, SiC and diamond, and their differences were worse than predicting none (1.04 against 0.54 J/m²). The dipole is unchecked. Where two metals' barriers were calculated to differ by 0.65 eV or more, the measured difference was typically a third of that, so a ranking of metals is the calculation's, and may not hold in real contacts. The 25 electron barriers that were calculated at 0.6 eV or less, with 1.5 eV or more for holes, were 0.5 eV too low on average. About a fifth of the library was added after this comparison: most of its magnets, ordered alloys and semimetals, every crystal of over 24 atoms, and those with Pr, Nd or a noble gas. Eleven electron barriers with those metals, seven of them Cr's, were then 0.77 eV off, or 0.43 without Cr on BN, which was 2.2 eV too low. Three more were stopped unfinished.", "properties": {"electron barrier": {"bar": "missed, with an error in a change of substrate of 0.63 eV, against a bar of 0.40 and 1.31 for predicting no change", "least_change_taken_as_resolved": "0.65 eV"}, "hole barrier": {"bar": "missed, with an error in a change of substrate of 0.80 eV, against a bar of 0.40 and 1.71 for predicting no change", "least_change_taken_as_resolved": "0.8 eV"}}, "failed": {"a barrier's change between two metals on one substrate": "an error of 0.44 eV, against a bar of 0.40 and 0.38 for predicting no change", "work of separation": "an error in a change of 1.04 J/m², against a bar of 0.45 and 0.54 for predicting no change"}}, "known_limit": "Against measurements of liquid metals on crystals with a gap, this method's works of separation did worse than predicting no change. They are those of ideal, clean faces, and can be many times the measured ones, above all on diamond, SiC and nitrides.", "warnings": ["The 4f electrons of Nd are held in the core, as for a trivalent atom, by pslibrary's PAW files with an added f projector that was set by agreement with VASP.", "In real KNdTe₂, 4f levels can lie inside this gap, which may then be narrower, and neither code has them.", "Nothing tests how far the two crystals would react in time, or whether this interface could be grown. Other faces, endings or oxygen contents can give very different values."], "substrate": {"formula": "KNdTe2", "space_group": "R-3m", "lattice_lengths_A": [4.596, 4.596, 24.346], "face": "(10-14)", "cells_in_the_ending": 1, "outer_planes_before_relaxing": "KNdTe₂, KNdTe₂ at 3.5 Å", "on_the_relaxed_bare_face": "each element's outermost atom lies at a depth of 0.0 Å for Te, 0.1 Å for K and 0.5 Å for Nd", "hse06_gap_eV": 1.59, "r2scan_rvv10_gap_without_spin_orbit_coupling_eV": 1.52, "spin_orbit_coupling_included": true, "bare_ionisation_energy_eV": 4.68, "bare_electron_affinity_eV": 3.09}, "film": {"formula": "NiSi2", "space_group": "Fm-3m", "lattice_lengths_A": [5.375, 5.375, 5.375], "face": "(111)", "cells_in_the_ending": 1, "outer_planes_before_relaxing": "Si, Ni at 0.8 Å, Si at 1.6 Å", "on_the_relaxed_bare_face": "each element's outermost atom lies at a depth of 0.0 Å for Si and 0.7 Å for Ni", "note": "The lattice lengths are the unstrained crystal's, and the bare levels the strained film's.", "bare_work_function_eV": 4.6}, "fit": "11 cells of NiSi₂(111) on 3 of KNdTe₂(10-14), with [2-31] along [20-2-1], in 133.7 Å² and 216 atoms; the film is strained by +1.9% and −4.7% in the plane and +1.3% along its normal", "values": {"electron_barrier_eV": 0.88, "hole_barrier_eV": 0.71, "work_of_separation_J_per_m2": 0.67, "shortest_distance_across_A": 2.62, "interface_dipole_eV": 0.63}, "standard_errors": {}, "definitions": {"electron_barrier_eV": "The substrate's conduction edge less the Fermi level.", "hole_barrier_eV": "The Fermi level less the substrate's valence edge.", "work_of_separation_J_per_m2": "The energy to part the interface into two relaxed slabs, with the film still strained.", "shortest_distance_across_A": "The shortest distance between an atom of the substrate and one of the film.", "interface_dipole_eV": "How far joining raises the film's levels against the substrate's, from where a common vacuum level puts them."}, "search": ["the learned potential PET-MAD, with D3's dispersion, relaxed 32 placings, and has a work of separation of 0.77 J/m² for this one", "KNdTe₂ ends, before relaxing and in one cell of its face, in KNdTe₂, KNdTe₂ at 3.5 Å", "NiSi₂ ends, before relaxing and in one cell of its face, in Si, Ni at 0.8 Å, Si at 1.6 Å", "the potential has no spin, and was given La in place of Nd"], "other_endings": [], "bonding": "shortest distance across 2.62 Å (Si–Te, the film's atom first); contacts within 1.17 times their covalent radii and 0.7 Å of both atoms' shortest: Si–Te 2.2 per nm² at 2.62–2.88 Å, Si–Nd 3.0 per nm² at 2.98–3.16 Å, Si–K 3.0 per nm² at 3.21–3.62 Å, Ni–Nd 1.5 per nm² at 3.66–3.67 Å", "structure": {"cell_A": [[0.0, 9.696, 0.0], [-13.787, 0.0, 0.0], [0.0, 0.0, 48.0]], "symbols": "Te K Nd Te Te K Nd Te Te K Nd Te Te K Nd Te Te K Nd Te Te K Nd Te Te K Nd Te Te K Nd Te Te K Nd Te Te K Nd Te Te K Nd Te Te K Nd Te Te K Nd Te Te K Nd Te Te K Nd Te Te K Nd Te Te K Nd Te Te K Nd Te Te K Nd Te Te K Nd Te Te K Nd Te Si Ni Si Si Ni Si Si Ni Si Si Ni Si Si Ni Si Si Ni Si Si Ni Si Si Ni Si Si Ni Si Si Ni Si Si Ni Si Si Ni Si Si Ni Si Si Ni Si Si Ni Si Si Ni Si Si Ni Si Si Ni Si Si Ni Si Si Ni Si Si Ni Si Si Ni Si Si Ni Si Si Ni Si Si Ni Si Si Ni Si Si Ni Si Si Ni Si Si Ni Si Si Ni Si Si Ni Si Si Ni Si Si Ni Si Si Ni Si Si Ni Si Si Ni Si Si Ni Si Si Ni Si Si Ni Si Si Ni Si Si Ni Si Si Ni Si Si Ni Si Si Ni Si", "substrate_atoms": 84, "positions_from_the_learned_potential_A": [[-6.89, 8.79, 7.0], [-4.59, 6.15, 7.17], [-4.59, 1.19, 7.41], [-6.89, 3.46, 7.33], [-4.6, 1.32, 10.54], [-6.89, 8.4, 10.55], [-6.89, 3.59, 10.56], [-9.2, 5.81, 10.69], [-6.89, 3.62, 13.82], [-4.6, 0.98, 13.96], [-4.6, 5.83, 13.96], [-6.89, 8.04, 14.1], [-4.6, 5.8, 17.15], [-6.89, 3.16, 17.29], [-6.89, 8.01, 17.29], [-9.19, 0.52, 17.43], [-6.89, 7.98, 20.48], [-4.6, 5.34, 20.62], [-4.6, 0.49, 20.62], [-6.89, 2.7, 20.76], [-4.59, 0.49, 23.86], [-6.91, 7.56, 23.9], [-6.88, 2.73, 24.03], [-9.16, 4.93, 24.31], [-6.81, 2.68, 27.35], [-9.33, 0.22, 27.21], [-9.25, 4.86, 27.8], [-7.12, 7.32, 27.26], [-2.29, 8.79, 7.0], [-13.78, 6.15, 7.17], [-13.78, 1.19, 7.41], [-2.3, 3.46, 7.33], [-0.0, 1.32, 10.54], [-2.3, 8.4, 10.55], [-2.3, 3.59, 10.56], [-4.6, 5.81, 10.69], [-2.3, 3.62, 13.82], [-0.0, 0.98, 13.96], [-0.0, 5.83, 13.96], [-2.3, 8.04, 14.1], [-0.0, 5.8, 17.15], [-2.3, 3.16, 17.29], [-2.3, 8.01, 17.29], [-4.6, 0.52, 17.43], [-2.3, 7.98, 20.48], [-0.0, 5.34, 20.62], [-0.0, 0.49, 20.62], [-2.3, 2.7, 20.76], [-13.78, 0.5, 23.85], [-2.28, 7.58, 23.94], [-2.31, 2.77, 24.02], [-4.62, 5.0, 24.17], [-2.45, 2.85, 27.19], [-4.58, 0.14, 27.38], [-4.82, 5.26, 27.47], [-2.21, 7.26, 27.45], [-11.48, 8.79, 7.0], [-9.19, 6.15, 7.17], [-9.19, 1.19, 7.41], [-11.49, 3.46, 7.33], [-9.19, 1.32, 10.54], [-11.49, 8.4, 10.55], [-11.49, 3.59, 10.56], [-0.0, 5.81, 10.69], [-11.49, 3.62, 13.82], [-9.19, 0.98, 13.96], [-9.19, 5.83, 13.96], [-11.49, 8.04, 14.1], [-9.19, 5.8, 17.15], [-11.49, 3.16, 17.29], [-11.49, 8.01, 17.29], [-13.79, 0.52, 17.43], [-11.49, 7.98, 20.48], [-9.19, 5.34, 20.62], [-9.19, 0.49, 20.62], [-11.49, 2.7, 20.76], [-9.19, 0.5, 23.83], [-11.45, 7.55, 23.96], [-11.47, 2.77, 24.0], [-0.01, 4.99, 24.17], [-11.58, 2.69, 27.14], [-0.18, 0.28, 27.3], [-0.06, 4.91, 27.47], [-11.5, 7.15, 27.48], [-4.52, 0.2, 41.0], [-4.13, 2.3, 40.21], [-6.23, 1.75, 39.46], [-4.12, 2.29, 37.92], [-6.22, 1.74, 37.1], [-4.56, 0.31, 36.31], [-6.22, 1.73, 34.79], [-4.56, 0.3, 34.02], [-4.17, 2.39, 33.21], [-4.56, 0.29, 31.66], [-4.18, 2.37, 30.94], [-6.28, 1.88, 30.06], [-7.03, 7.25, 41.0], [-6.63, 9.35, 40.21], [-8.74, 8.81, 39.46], [-6.62, 9.34, 37.92], [-8.73, 8.79, 37.1], [-7.07, 7.36, 36.31], [-8.74, 8.78, 34.77], [-7.08, 7.36, 33.97], [-6.66, 9.46, 33.18], [-7.07, 7.36, 31.62], [-6.65, 9.48, 30.89], [-8.73, 8.85, 30.18], [-5.78, 3.73, 41.0], [-5.38, 5.82, 40.21], [-7.49, 5.28, 39.46], [-5.37, 5.81, 37.92], [-7.47, 5.26, 37.1], [-5.82, 3.84, 36.31], [-7.47, 5.26, 34.78], [-5.82, 3.83, 34.01], [-5.41, 5.92, 33.21], [-5.81, 3.82, 31.65], [-5.37, 5.91, 30.94], [-7.43, 5.38, 30.11], [-10.79, 8.13, 41.0], [-10.39, 0.53, 40.21], [-12.5, 9.69, 39.46], [-10.38, 0.53, 37.92], [-12.49, 9.67, 37.1], [-10.83, 8.24, 36.31], [-12.49, 9.68, 34.77], [-10.85, 8.23, 33.98], [-10.41, 0.64, 33.18], [-10.86, 8.22, 31.62], [-10.39, 0.62, 30.89], [-12.5, 0.08, 30.18], [-9.54, 4.61, 41.0], [-9.14, 6.7, 40.21], [-11.25, 6.16, 39.46], [-9.13, 6.7, 37.92], [-11.23, 6.15, 37.1], [-9.58, 4.72, 36.31], [-11.23, 6.14, 34.79], [-9.57, 4.71, 34.03], [-9.19, 6.79, 33.18], [-9.54, 4.67, 31.68], [-9.2, 6.76, 30.9], [-11.32, 6.35, 29.98], [-8.28, 1.08, 41.0], [-7.89, 3.18, 40.21], [-9.99, 2.63, 39.46], [-7.88, 3.17, 37.92], [-9.98, 2.62, 37.1], [-8.32, 1.19, 36.31], [-9.97, 2.61, 34.79], [-8.32, 1.18, 34.01], [-7.92, 3.28, 33.21], [-8.31, 1.18, 31.65], [-7.92, 3.27, 30.94], [-10.02, 2.71, 30.07], [-0.76, 9.01, 41.0], [-0.37, 1.42, 40.21], [-2.47, 0.87, 39.46], [-0.36, 1.41, 37.92], [-2.46, 0.86, 37.1], [-0.8, 9.13, 36.31], [-2.46, 0.85, 34.78], [-0.81, 9.11, 34.01], [-0.4, 1.51, 33.2], [-0.83, 9.12, 31.64], [-0.38, 1.51, 30.94], [-2.49, 1.01, 30.11], [-13.3, 5.49, 41.0], [-12.9, 7.59, 40.21], [-1.22, 7.04, 39.46], [-12.89, 7.58, 37.92], [-1.21, 7.03, 37.1], [-13.34, 5.6, 36.31], [-1.2, 7.02, 34.79], [-13.33, 5.59, 34.02], [-12.96, 7.68, 33.18], [-13.3, 5.56, 31.66], [-13.02, 7.67, 30.9], [-1.35, 7.14, 30.0], [-12.04, 1.96, 41.0], [-11.65, 4.06, 40.21], [-13.75, 3.52, 39.46], [-11.64, 4.05, 37.92], [-13.74, 3.5, 37.1], [-12.08, 2.07, 36.31], [-13.74, 3.49, 34.78], [-12.07, 2.09, 33.98], [-11.66, 4.19, 33.17], [-12.05, 2.1, 31.61], [-11.62, 4.23, 30.86], [-13.76, 3.57, 30.13], [-3.27, 6.37, 41.0], [-2.87, 8.47, 40.21], [-4.98, 7.92, 39.46], [-2.86, 8.46, 37.92], [-4.97, 7.91, 37.1], [-3.31, 6.48, 36.31], [-4.97, 7.9, 34.78], [-3.3, 6.48, 34.0], [-2.91, 8.58, 33.18], [-3.28, 6.47, 31.63], [-2.93, 8.59, 30.9], [-5.05, 7.98, 30.09], [-2.02, 2.84, 41.0], [-1.62, 4.94, 40.21], [-3.73, 4.4, 39.46], [-1.61, 4.93, 37.92], [-3.71, 4.38, 37.1], [-2.06, 2.96, 36.31], [-3.71, 4.38, 34.78], [-2.06, 2.95, 33.99], [-1.64, 5.05, 33.2], [-2.05, 2.95, 31.64], [-1.6, 5.05, 30.93], [-3.69, 4.45, 30.13]], "relaxed_positions_A": [[-6.89, 8.79, 7.0], [-4.59, 6.15, 7.17], [-4.59, 1.19, 7.41], [-6.89, 3.46, 7.33], [-4.6, 1.32, 10.54], [-6.89, 8.4, 10.55], [-6.89, 3.59, 10.56], [-9.2, 5.81, 10.69], [-6.89, 3.62, 13.82], [-4.6, 0.98, 13.96], [-4.6, 5.83, 13.96], [-6.89, 8.04, 14.1], [-4.6, 5.8, 17.15], [-6.89, 3.16, 17.29], [-6.89, 8.01, 17.29], [-9.19, 0.52, 17.43], [-6.89, 7.98, 20.48], [-4.6, 5.34, 20.62], [-4.6, 0.49, 20.62], [-6.89, 2.7, 20.76], [-4.61, 0.48, 23.81], [-6.92, 7.52, 23.87], [-6.89, 2.71, 23.95], [-9.16, 4.84, 24.32], [-6.8, 2.62, 27.3], [-9.32, 0.11, 27.15], [-9.21, 4.76, 27.77], [-7.1, 7.17, 27.21], [-2.29, 8.79, 7.0], [-13.78, 6.15, 7.17], [-13.78, 1.19, 7.41], [-2.3, 3.46, 7.33], [-0.0, 1.32, 10.54], [-2.3, 8.4, 10.55], [-2.3, 3.59, 10.56], [-4.6, 5.81, 10.69], [-2.3, 3.62, 13.82], [0.0, 0.98, 13.96], [0.0, 5.83, 13.96], [-2.3, 8.04, 14.1], [0.0, 5.8, 17.15], [-2.3, 3.16, 17.29], [-2.3, 8.01, 17.29], [-4.6, 0.52, 17.43], [-2.3, 7.98, 20.48], [0.0, 5.34, 20.62], [0.0, 0.49, 20.62], [-2.3, 2.7, 20.76], [-13.78, 0.48, 23.8], [-2.29, 7.55, 23.94], [-2.33, 2.69, 23.96], [-4.61, 4.92, 24.17], [-2.46, 2.74, 27.11], [-4.6, 0.04, 27.31], [-4.8, 5.13, 27.39], [-2.19, 7.11, 27.48], [-11.48, 8.79, 7.0], [-9.19, 6.15, 7.17], [-9.19, 1.19, 7.41], [-11.49, 3.46, 7.33], [-9.19, 1.32, 10.54], [-11.49, 8.4, 10.55], [-11.49, 3.59, 10.56], [-0.0, 5.81, 10.69], [-11.49, 3.62, 13.82], [-9.19, 0.98, 13.96], [-9.19, 5.83, 13.96], [-11.49, 8.04, 14.1], [-9.19, 5.8, 17.15], [-11.49, 3.16, 17.29], [-11.49, 8.01, 17.29], [-13.79, 0.52, 17.43], [-11.49, 7.98, 20.48], [-9.19, 5.34, 20.62], [-9.19, 0.49, 20.62], [-11.49, 2.7, 20.76], [-9.17, 0.49, 23.78], [-11.45, 7.51, 23.95], [-11.46, 2.72, 23.95], [-0.01, 4.9, 24.08], [-11.56, 2.62, 27.08], [-0.16, 0.16, 27.23], [-0.07, 4.73, 27.23], [-11.54, 6.95, 27.46], [-4.51, 0.15, 41.0], [-4.12, 2.25, 40.21], [-6.22, 1.71, 39.46], [-4.11, 2.24, 37.92], [-6.21, 1.69, 37.1], [-4.55, 0.26, 36.31], [-6.22, 1.73, 34.78], [-4.56, 0.3, 34.02], [-4.16, 2.39, 33.17], [-4.57, 0.32, 31.65], [-4.18, 2.41, 30.91], [-6.27, 1.89, 30.03], [-7.02, 7.21, 41.0], [-6.62, 9.3, 40.21], [-8.73, 8.76, 39.46], [-6.61, 9.29, 37.92], [-8.72, 8.74, 37.1], [-7.06, 7.32, 36.31], [-8.74, 8.78, 34.77], [-7.08, 7.36, 33.96], [-6.66, 9.47, 33.15], [-7.08, 7.38, 31.59], [-6.66, 9.5, 30.87], [-8.75, 8.88, 30.17], [-5.77, 3.68, 41.0], [-5.37, 5.78, 40.21], [-7.47, 5.23, 39.46], [-5.36, 5.77, 37.92], [-7.46, 5.22, 37.1], [-5.81, 3.79, 36.31], [-7.47, 5.26, 34.78], [-5.82, 3.83, 33.98], [-5.4, 5.93, 33.17], [-5.81, 3.85, 31.6], [-5.39, 5.95, 30.91], [-7.46, 5.42, 30.09], [-10.78, 8.09, 41.0], [-10.38, 0.49, 40.21], [-12.49, 9.64, 39.46], [-10.37, 0.48, 37.92], [-12.48, 9.63, 37.1], [-10.82, 8.2, 36.31], [-12.49, 9.67, 34.77], [-10.85, 8.23, 33.97], [-10.41, 0.64, 33.16], [-10.86, 8.25, 31.59], [-10.41, 0.65, 30.89], [-12.52, 0.12, 30.17], [-9.53, 4.56, 41.0], [-9.13, 6.66, 40.21], [-11.24, 6.11, 39.46], [-9.12, 6.65, 37.92], [-11.22, 6.1, 37.1], [-9.57, 4.67, 36.31], [-11.23, 6.14, 34.79], [-9.57, 4.71, 34.03], [-9.18, 6.8, 33.16], [-9.55, 4.72, 31.68], [-9.2, 6.8, 30.9], [-11.31, 6.34, 30.0], [-8.27, 1.04, 41.0], [-7.88, 3.13, 40.21], [-9.98, 2.59, 39.46], [-7.87, 3.12, 37.92], [-9.97, 2.57, 37.1], [-8.31, 1.15, 36.31], [-9.98, 2.61, 34.79], [-8.32, 1.19, 33.99], [-7.92, 3.29, 33.16], [-8.32, 1.22, 31.61], [-7.92, 3.32, 30.89], [-10.03, 2.76, 30.07], [-0.75, 8.97, 41.0], [-0.36, 1.37, 40.21], [-2.46, 0.83, 39.46], [-0.35, 1.36, 37.92], [-2.45, 0.81, 37.1], [-0.79, 9.08, 36.31], [-2.46, 0.85, 34.78], [-0.81, 9.12, 34.0], [-0.39, 1.52, 33.18], [-0.82, 9.16, 31.62], [-0.39, 1.55, 30.91], [-2.5, 1.02, 30.1], [-13.29, 5.44, 41.0], [-12.89, 7.54, 40.21], [-1.21, 7.0, 39.46], [-12.88, 7.53, 37.92], [-1.2, 6.98, 37.1], [-13.33, 5.55, 36.31], [-1.2, 7.02, 34.78], [-13.33, 5.59, 34.0], [-12.96, 7.69, 33.15], [-13.32, 5.61, 31.62], [-12.99, 7.72, 30.88], [-1.32, 7.17, 30.02], [-12.03, 1.92, 41.0], [-11.64, 4.01, 40.21], [-13.74, 3.47, 39.46], [-11.63, 4.01, 37.92], [-13.73, 3.45, 37.1], [-12.07, 2.03, 36.31], [-13.74, 3.49, 34.77], [-12.07, 2.08, 33.97], [-11.66, 4.19, 33.16], [-12.06, 2.13, 31.59], [-11.64, 4.24, 30.88], [-13.75, 3.64, 30.1], [-3.26, 6.32, 41.0], [-2.86, 8.42, 40.21], [-4.97, 7.88, 39.46], [-2.85, 8.41, 37.92], [-4.96, 7.86, 37.1], [-3.3, 6.44, 36.31], [-4.97, 7.89, 34.78], [-3.3, 6.48, 33.98], [-2.91, 8.59, 33.16], [-3.29, 6.5, 31.6], [-2.92, 8.63, 30.89], [-5.03, 8.02, 30.11], [-2.01, 2.8, 41.0], [-1.61, 4.89, 40.21], [-3.71, 4.35, 39.46], [-1.6, 4.89, 37.92], [-3.7, 4.34, 37.1], [-2.05, 2.91, 36.31], [-3.71, 4.38, 34.77], [-2.06, 2.95, 33.98], [-1.64, 5.05, 33.18], [-2.06, 2.98, 31.6], [-1.62, 5.08, 30.92], [-3.71, 4.48, 30.12]], "largest_force_eV_per_A": 0.049}, "run_times": ["structure search with the learned potential PET-MAD and D3 (216 atoms): 267 s on 16 vCPUs (AMD EPYC).", "r²SCAN+rVV10 potentials and edges of a bulk crystal in our DFT code (4 atoms): 5 s on 16 vCPUs (AMD EPYC).", "HSE06 band edges of a bulk crystal in our DFT code (4 atoms): 37 s on 16 vCPUs (AMD EPYC).", "r²SCAN+rVV10 relaxation of a slab in our DFT code, 3 runs (84 to 216 atoms): 169 to 927 s each on 16 vCPUs (AMD EPYC).", "r²SCAN+rVV10 single point of a slab in our DFT code, 3 runs (84 to 216 atoms): 42 to 560 s each on 16 vCPUs (AMD EPYC)."]}